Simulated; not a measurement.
{"material": "amorphous Ge₁₇Ga₁₄As₉Se₃₁.₂Te₂₈.₈", "family": "chalcogenide glasses", "design": {"Ge": 17, "As": 9, "Sb": 0, "Si": 0, "Ga": 14, "chalcogens": {"Se": 52, "Te": 48}}, "nominal_atomic_percent": {"Ge": 17, "Ga": 14, "As": 9, "Se": 31.2, "Te": 28.8}, "method": "One small cell of this glass, which a learned potential quenched from the melt. r²SCAN-D3 in the DFT code relaxed the atoms without spin, in a cell whose volume the potential had set, and HSE06 was run on the result. A gap lies between a cell's highest filled and lowest empty levels at Γ. The gap without tail states leaves about four orbitals per hundred atoms out of each band. The formation energy is from the elements' crystals, with no correction. The quench is many orders of magnitude faster than any real melt's, and the glass has no hydrogen or pores, so a deposited film may be denser or lighter. This composition may crystallise or unmix when it is really melted. In tests r²SCAN-D3 lowered the potential's resting cells by 20 to 75 meV/atom, so the potential's structures are approximate.", "check_against_measurements": "None of these values has been checked against measurements.", "atoms_in_the_cell": {"As": 7, "Ga": 11, "Ge": 13, "Se": 25, "Te": 23}, "shows_crystalline_order": false, "formation_energy_ev_per_atom": -0.182, "r2scan_gap_ev": 0.718, "r2scan_gap_without_tail_states_ev": 1.311, "hse06_gap_ev": 1.046, "hse06_gap_without_tail_states_ev": 1.748, "relaxation": {"converged": true, "steps": 22, "energy_change_ev": -3.05, "largest_force_left_ev_per_angstrom": 0.033}, "structure_from_the_learned_potential": {"cubic_cell_side_angstrom": 13.467, "positions_angstrom": {"As": [[6.089, 9.487, 0.065], [5.218, 7.914, 6.641], [13.117, 6.654, 10.155], [2.525, 2.704, 1.553], [6.66, 7.584, 2.896], [10.019, 6.506, 4.342], [6.751, 1.034, 8.401]], "Ga": [[1.998, 5.353, 7.562], [9.938, 0.32, 1.097], [1.373, 13.081, 0.372], [13.026, 11.029, 6.384], [7.57, 10.784, 1.531], [8.01, 3.739, 1.887], [5.695, 9.159, 9.915], [9.727, 3.15, 11.992], [10.15, 1.726, 8.482], [4.583, 11.269, 12.758], [3.929, 10.51, 2.95]], "Ge": [[13.338, 4.924, 4.713], [2.834, 12.683, 5.943], [12.659, 1.119, 10.997], [12.807, 4.802, 0.059], [4.184, 4.976, 4.317], [10.5, 10.489, 3.768], [4.594, 6.47, 1.972], [9.911, 4.156, 5.342], [13.446, 12.222, 3.268], [4.245, 3.037, 6.008], [5.981, 4.513, 12.404], [4.331, 11.856, 9.56], [2.033, 3.64, 10.983]], "Se": [[13.112, 9.073, 9.854], [0.484, 1.464, 1.674], [3.457, 9.982, 10.906], [3.187, 6.711, 5.844], [12.96, 7.04, 12.525], [6.078, 2.959, 0.717], [2.307, 2.998, 7.377], [5.992, 10.896, 8.22], [5.313, 13.052, 11.356], [2.974, 10.461, 5.226], [12.347, 0.789, 8.672], [3.579, 12.353, 1.29], [0.48, 13.24, 5.659], [7.427, 9.492, 11.582], [1.93, 4.456, 13.414], [1.928, 4.273, 3.44], [2.071, 6.21, 9.899], [12.814, 9.847, 4.211], [10.112, 2.79, 0.94], [2.818, 13.168, 8.307], [12.062, 3.487, 11.249], [10.584, 7.642, 6.425], [4.792, 6.476, 12.952], [13.263, 5.93, 6.824], [5.594, 7.028, 8.813]], "Te": [[8.73, 1.102, 10.639], [9.861, 9.581, 1.436], [8.406, 6.272, 1.417], [10.738, 11.389, 7.647], [7.438, 13.263, 0.866], [4.492, 0.779, 4.685], [4.683, 3.247, 10.553], [1.706, 0.556, 11.423], [2.818, 8.402, 1.903], [7.85, 2.862, 4.318], [11.99, 2.748, 4.735], [9.109, 9.743, 6.044], [13.152, 11.1, 0.174], [6.395, 10.672, 3.879], [1.129, 9.542, 7.841], [9.939, 4.272, 7.968], [12.263, 6.462, 2.94], [11.189, 12.731, 12.411], [10.794, 13.111, 3.524], [6.825, 6.31, 5.231], [6.344, 3.492, 7.599], [8.297, 5.219, 11.379], [8.644, 0.389, 6.728]]}}, "structure_relaxed_by_dft": {"cubic_cell_side_angstrom": 13.467, "positions_angstrom": {"As": [[6.165, 9.52, 0.008], [4.823, 8.038, 6.775], [13.018, 6.795, 10.009], [2.286, 2.807, 1.557], [6.567, 7.765, 2.904], [10.253, 6.503, 4.201], [6.336, 1.703, 8.162]], "Ga": [[2.001, 5.285, 7.591], [9.89, 0.282, 1.103], [1.407, 13.088, 0.316], [13.095, 10.953, 6.413], [7.575, 10.862, 1.41], [8.026, 3.859, 1.695], [5.722, 9.269, 9.933], [9.76, 2.962, 12.095], [9.893, 1.382, 8.615], [4.729, 11.336, 12.736], [3.673, 10.468, 2.77]], "Ge": [[13.454, 4.592, 4.547], [2.824, 12.68, 5.974], [12.693, 0.955, 11.065], [12.661, 4.628, 0.007], [4.847, 4.697, 4.65], [10.708, 10.466, 3.542], [4.433, 6.5, 2.039], [9.916, 4.179, 5.188], [0.215, 12.307, 3.317], [4.71, 2.785, 6.501], [5.791, 4.608, 12.467], [4.353, 11.943, 9.552], [1.992, 3.816, 10.822]], "Se": [[13.271, 9.188, 9.931], [0.314, 1.47, 1.517], [3.526, 10.093, 10.892], [3.175, 6.488, 5.823], [12.604, 6.875, 12.357], [5.964, 3.07, 0.772], [2.533, 2.952, 7.661], [5.975, 10.963, 8.188], [5.1, 13.295, 11.361], [2.738, 10.507, 5.027], [12.174, 0.563, 8.743], [3.6, 12.441, 1.243], [0.45, 13.233, 5.805], [7.501, 9.462, 11.493], [1.77, 4.6, 13.466], [2.114, 3.692, 3.893], [1.997, 6.295, 9.838], [12.962, 9.931, 4.135], [10.145, 2.704, 1.014], [2.646, 13.012, 8.328], [12.028, 3.323, 11.194], [10.982, 7.648, 6.221], [4.778, 6.612, 13.012], [13.175, 5.403, 6.781], [5.374, 7.128, 8.901]], "Te": [[8.725, 0.918, 10.945], [9.859, 9.592, 1.315], [8.771, 6.176, 0.814], [10.742, 11.44, 7.461], [7.404, 13.393, 1.322], [4.467, 0.734, 4.738], [4.651, 3.505, 10.451], [1.816, 0.602, 11.39], [2.59, 8.407, 1.725], [7.66, 3.317, 4.214], [11.815, 2.596, 4.511], [9.371, 9.647, 5.804], [13.198, 11.143, 0.234], [6.21, 10.261, 3.664], [1.137, 9.341, 7.755], [9.955, 4.102, 7.905], [12.519, 6.391, 2.916], [11.094, 12.632, 12.4], [10.944, 13.063, 3.479], [6.716, 6.733, 5.375], [7.236, 4.186, 8.584], [8.394, 5.22, 11.697], [8.242, 0.568, 6.779]]}}, "run_times": ["a learned potential's quench at 0.5 K/ps in LAMMPS, 4 melts to a run, 4 runs (399 to 400 atoms): 4,798 to 4,887 s each on 4 vCPUs (AMD EPYC).", "a learned potential's quench of 6 small cells in LAMMPS (80 atoms): 152 s on 4 vCPUs (AMD EPYC).", "r²SCAN-D3 relaxation, 6 runs (77 to 80 atoms): 117 to 941 s each on 16 vCPUs (AMD EPYC, Intel Xeon).", "r²SCAN-D3 single point, 6 runs (77 to 80 atoms): 9 to 11 s each on 16 vCPUs (AMD EPYC).", "HSE06 single point, 6 runs (77 to 80 atoms): 27 to 70 s each on 16 vCPUs (AMD EPYC, Intel Xeon)."]}